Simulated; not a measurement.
{"formula": "Li4FeH6", "space_group": "R-3c", "property": "orbital make-up of the electronic states", "method": {"name": "r²SCAN, with Löwdin's projections of the states", "program": "our DFT code", "known_error": "In our tests on 61 crystals, our DFT code and VASP agreed within 0.05 eV on a centre and 1 point on a share nine times in ten, but another choice of orbitals often changes a share by 10 to 60% of itself, and typically moves a centre by 0.1 eV, or by 0.3 for an early metal's d and 0.7 for a metal's p."}, "notes": ["Our DFT code projects the states on free atoms' orbitals, made orthogonal by Löwdin's method, and our own script averages over energy, so counts and shares are approximate.", "A shell's centre is the mean energy of the middle 80% of its filled states, over all its element's atoms, and its marks are the means around their 10% and 90% points. Its count includes its share of the bonds, so a formally empty shell has one too.", "Energies are from the valence-band top, and states are counted down to −12 eV. A shell may have gaps between its marks, so its centre is a mean and needn't be a level. Weight in a distant band can pull a mark far out, and the centre too.", "The shares of the highest filled and the lowest empty state are means over any states that are degenerate with them. Those within 0.3 eV can differ, since a flatter band nearby can outweigh that state.", "The rest of the states lies in shells that aren't named, such as most elements' outer s, or in no orbital, as between the atoms. Most metals' empty p shells aren't projected on, so their neighbours' counts and shares take in part of that weight.", "The remaining notes are on the crystal's structure and ground state.", "The gap in r²SCAN is typically 20 to 30% too narrow, by our tests."], "values": {"filled_shells": {"Fe 3d": {"electrons_per_atom": 7.3, "centre_eV": -0.64, "lower_mark_eV": -3.5, "upper_mark_eV": -0.1}, "H 1s": {"electrons_per_atom": 1.4, "centre_eV": -3.77, "lower_mark_eV": -6.2, "upper_mark_eV": -2.6}}, "shares_within_0.3_eV_of_the_valence_band_top_percent": {"Fe 3d": 94, "H 1s": 1, "the rest": 6}, "shares_within_0.3_eV_of_the_conduction_band_bottom_percent": {"Fe 3d": 60, "H 1s": 17, "the rest": 23}, "shares_of_the_highest_filled_state_percent": {"Fe 3d": 97, "the rest": 3}, "shares_of_the_lowest_empty_state_percent": {"Fe 3d": 65, "H 1s": 14, "the rest": 21}}, "structure": {"cell": {"a": 7.836, "c": 9.512}, "sites": [["Li", "6a", 0, 0, 0.25], ["Li", "18e", 0.3857, 0, 0.25], ["Fe", "6b", 0, 0, 0], ["H", "36f", 0.0371, 0.1822, 0.4027]], "relaxed_in": "r²SCAN", "starting_structure": "a guess, made by putting other elements into another crystal's structure, and relaxing or resizing it with learned potentials"}, "ground_state": {"method": "r²SCAN", "program": "our DFT code", "energy_above_hull_meV_per_atom": 0, "magnetic_order": "none"}, "run_times": {"this_property": ["Our DFT code, r²SCAN single point with density of states (22 atoms, 5×5×5 k-mesh, 10×10×10 k-mesh for the density of states): 9 s on 16 vCPUs (Intel Xeon)."]}}